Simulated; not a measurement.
{"material": "Pm-3m ScAl₃(100) on Fddd Sc₂Se₃(111)", "family": "metals on semiconductors and insulators", "design": {"substrate": "Sc2Se3", "film": "ScAl3", "fit": 1}, "method": "One abrupt interface between two stoichiometric slabs in vacuum, at 0 K, with the film strained to the substrate. Indices are on the axes of each space group's standard setting. Each crystal was relaxed beforehand in r²SCAN+rVV10 in VASP. The learned potential PET-MAD ranked its faces and endings, and with D3 chose the arrangement, and but for magnetic metals and some other magnets set the film's thinning and inner displacements and each slab's far face, which DFT holds as they are. r²SCAN+rVV10 in our DFT code (PAW, 480 eV, dipole correction) relaxed up to 6 Å on each side of the interface, and the same atoms of each slab alone, for up to three pairs of endings. The values are those of the pair with the highest work of separation less the cost of its two cuts, which is the potential's less what the bare slabs gain in DFT. Band edges are those of the unstrained bulk crystals in HSE06, plus any spin–orbit shift from r²SCAN in VASP, lined up by the atoms' potentials in each slab's middle, and followed to the interface along any field there.", "check_against_measurements": {"summary": "The barriers were compared with published measurements on 249 pairs, whatever face was measured and with a pair's two barriers related by its measured gap, and were 0.45 eV off for electrons and 0.53 for holes (root mean square), with the largest misses on wide gaps. Their differences between two substrates under one metal beat predicting none, though for electrons only narrowly without the gaps of over 5 eV, but those between two metals on one substrate didn't: they were 0.44 eV off against 0.38, though 70% of those measured at 0.2 eV or more had the right sign. The works were compared with those of 62 pairs, mostly from liquid drops on ceramics or glass and then raised by 28% (the median by which the solid metals' calculated surface energies exceed their liquids' measured surface tensions), and were 0.76 J/m² too high on average, most of all on nitrides, SiC and diamond, and their differences were worse than predicting none (1.04 against 0.54 J/m²). The dipole is unchecked. Where two metals' barriers were calculated to differ by 0.65 eV or more, the measured difference was typically a third of that, so a ranking of metals is the calculation's, and may not hold in real contacts. The 25 electron barriers that were calculated at 0.6 eV or less, with 1.5 eV or more for holes, were 0.5 eV too low on average. About a fifth of the library was added after this comparison: most of its magnets, ordered alloys and semimetals, every crystal of over 24 atoms, and those with Pr, Nd or a noble gas. Eleven electron barriers with those metals, seven of them Cr's, were then 0.77 eV off, or 0.43 without Cr on BN, which was 2.2 eV too low. Three more were stopped unfinished.", "properties": {"electron barrier": {"bar": "missed, with an error in a change of substrate of 0.63 eV, against a bar of 0.40 and 1.31 for predicting no change", "least_change_taken_as_resolved": "0.65 eV"}, "hole barrier": {"bar": "missed, with an error in a change of substrate of 0.80 eV, against a bar of 0.40 and 1.71 for predicting no change", "least_change_taken_as_resolved": "0.8 eV"}}, "failed": {"a barrier's change between two metals on one substrate": "an error of 0.44 eV, against a bar of 0.40 and 0.38 for predicting no change", "work of separation": "an error in a change of 1.04 J/m², against a bar of 0.45 and 0.54 for predicting no change"}}, "known_limit": "Against measurements of liquid metals on crystals with a gap, this method's works of separation did worse than predicting no change. They are those of ideal, clean faces, and can be many times the measured ones, above all on diamond, SiC and nitrides. Our DFT code often warns that a k-mesh, which is shifted off Γ, lacks the crystal's symmetry. For 107 bulk crystals with that warning, the HSE06 gaps were within 0.1 eV of VASP's. Its effect on the slabs is untested.", "warnings": ["Nothing tests how far the two crystals would react in time, or whether this interface could be grown. Other faces, endings or oxygen contents can give very different values."], "caution": "Some of these results are doubtful; see the notes after them.", "substrate": {"formula": "Sc2Se3", "space_group": "Fddd", "lattice_lengths_A": [7.689, 10.84, 23.003], "face": "(111)", "cells_in_the_ending": 1, "outer_planes_before_relaxing": "Se, ScSe at 1.0 Å, Se at 1.5 Å, ScSe at 2.0 Å", "on_the_relaxed_bare_face": "each element's outermost atom lies at a depth of 0.0 Å for Se and 1.4 Å for Sc", "hse06_gap_eV": 1.25, "r2scan_rvv10_gap_without_spin_orbit_coupling_eV": 0.9, "spin_orbit_coupling_included": true, "bare_ionisation_energy_eV": 6.21, "bare_electron_affinity_eV": 4.96}, "film": {"formula": "ScAl3", "space_group": "Pm-3m", "lattice_lengths_A": [4.079, 4.079, 4.079], "face": "(100)", "cells_in_the_ending": 1, "outer_planes_before_relaxing": "ScAl, Al₂ at 2.0 Å", "on_the_relaxed_bare_face": "each element's outermost atom lies at a depth of 0.0 Å for Sc and 0.1 Å for Al", "note": "The lattice lengths are the unstrained crystal's, and the bare levels the strained film's.", "bare_work_function_eV": 3.93}, "fit": "9 cells of ScAl₃(100) on 2 of Sc₂Se₃(111), with [010] along [01-1], in 158.4 Å² and 268 atoms; the film is strained by +4.7% and +1.0% in the plane and −1.7% along its normal", "values": {"electron_barrier_eV": 0.18, "hole_barrier_eV": 1.07, "work_of_separation_J_per_m2": 0.88, "shortest_distance_across_A": 2.57, "interface_dipole_eV": -1.21}, "standard_errors": {"electron_barrier_eV": 0.2, "hole_barrier_eV": 0.2, "interface_dipole_eV": 0.2}, "definitions": {"electron_barrier_eV": "The substrate's conduction edge less the Fermi level.", "hole_barrier_eV": "The Fermi level less the substrate's valence edge.", "work_of_separation_J_per_m2": "The energy to part the interface into two relaxed slabs, with the film still strained.", "shortest_distance_across_A": "The shortest distance between an atom of the substrate and one of the film.", "interface_dipole_eV": "How far joining raises the film's levels against the substrate's, from where a common vacuum level puts them.", "standard_errors": "Rough allowances for tied endings, a field in a slab, charge in r²SCAN's bands or a semimetal's gap on the k-mesh. They aren't statistical, and leave out the method's own error."}, "search": ["the learned potential PET-MAD, with D3's dispersion, relaxed 32 placings of 2 pairs of endings, and has a work of separation of 1.06 J/m² for this one", "Sc₂Se₃ ends, before relaxing and in one cell of its face, in Se, ScSe at 1.0 Å, Se at 1.5 Å, ScSe at 2.0 Å", "ScAl₃ ends, before relaxing and in one cell of its face, in ScAl, Al₂ at 2.0 Å"], "other_endings": ["in the same DFT with ScAl₃ ending in Al₂, ScAl at 2.0 Å, which ranks 0.05 J/m² behind: electron barrier 0.23 eV, hole barrier 1.02 eV, dipole −0.63 eV and work of separation 0.84 J/m², with a bare work function of 4.55 eV for ScAl₃ and Al–Se nearest across (its joined cell's furthest atom, of Al, moved 1.78 Å; less sure, for charge in r²SCAN's own bands, a rearranged joined cell and the start of a reaction or of mixing)"], "bonding": "shortest distance across 2.57 Å (Al–Se, the film's atom first); contacts within 1.17 times their covalent radii and 0.7 Å of both atoms' shortest: Al–Se 1.3 per nm² at 2.57–2.67 Å, Sc–Se 8.8 per nm² at 2.64–3.30 Å, Al–Sc 1.3 per nm² at 2.94 Å, Sc–Sc 1.3 per nm² at 3.06–3.10 Å", "structure": {"cell_A": [[-4.421, 11.922, 0.0], [-13.29, 0.0, 0.0], [0.0, 0.0, 50.4]], "symbols": "Se Sc Se Se Sc Se Sc Se Se Sc Sc Se Se Sc Se Sc Se Se Sc Se Se Sc Se Se Sc Se Sc Se Se Sc Sc Se Se Sc Se Sc Se Se Sc Se Se Sc Se Se Sc Se Sc Se Se Sc Sc Se Se Sc Se Sc Se Se Sc Se Se Sc Se Se Sc Se Sc Se Se Sc Sc Se Se Sc Se Sc Se Se Sc Se Se Sc Se Se Sc Se Sc Se Se Sc Sc Se Se Sc Se Sc Se Se Sc Se Se Sc Se Se Sc Se Sc Se Se Sc Sc Se Se Sc Se Sc Se Se Sc Se Se Sc Se Se Sc Se Sc Se Se Sc Sc Se Se Sc Se Sc Se Se Sc Se Se Sc Se Se Sc Se Sc Se Se Sc Sc Se Se Sc Se Sc Se Se Sc Se Al Al Sc Al Al Al Sc Al Al Al Sc Al Al Al Sc Al Al Al Sc Al Al Al Sc Al Al Al Sc Al Al Al Sc Al Al Al Sc Al Al Al Sc Al Al Al Sc Al Al Al Sc Al Al Al Sc Al Al Al Sc Al Al Al Sc Al Al Al Sc Al Al Al Sc Al Al Al Sc Al Al Al Sc Al Al Al Sc Al Al Al Sc Al Al Al Sc Al Al Al Sc Al Al Al Sc Al Al Al Sc Al Al Al Sc Al Al Al Sc Al", "substrate_atoms": 160, "positions_from_the_learned_potential_A": [[-5.08, 8.72, 7.26], [-12.09, 6.74, 8.68], [-13.16, 0.54, 8.39], [-3.32, 2.43, 8.92], [-11.88, 10.23, 9.33], [-13.23, 4.42, 9.36], [-4.48, 0.4, 10.04], [-3.23, 6.23, 9.9], [-13.23, 8.08, 10.54], [-1.1, 2.01, 10.23], [-4.33, 3.92, 10.85], [-16.5, 9.91, 10.94], [-13.2, 11.68, 11.26], [-14.31, 5.76, 11.43], [-5.59, 1.73, 11.94], [-4.35, 7.62, 11.96], [-2.15, 3.55, 12.36], [-5.45, 5.36, 12.9], [-4.4, 11.36, 12.9], [-15.48, 7.18, 13.42], [-12.09, 9.09, 13.91], [-3.27, 4.92, 14.41], [-15.46, 10.91, 14.43], [-1.06, 0.8, 14.95], [-3.27, 8.65, 15.43], [-4.38, 2.71, 15.47], [-13.24, 10.47, 15.92], [-14.36, 4.53, 15.95], [-4.35, 6.36, 16.41], [-5.49, 0.42, 16.43], [-2.17, 2.28, 16.94], [-14.38, 8.26, 16.96], [-4.37, 10.09, 17.43], [-5.49, 4.15, 17.45], [-14.35, 11.91, 17.91], [-15.46, 5.97, 17.95], [-13.25, 1.9, 18.43], [-3.27, 3.72, 18.94], [-15.46, 9.7, 18.96], [-13.28, 5.53, 19.47], [-3.25, 7.44, 19.96], [-14.36, 3.27, 20.46], [-13.26, 9.26, 20.48], [-16.57, 11.07, 21.0], [-14.36, 7.0, 21.48], [-2.19, 1.06, 21.52], [-4.39, 8.82, 21.97], [-5.52, 2.88, 22.0], [-2.15, 4.71, 22.46], [-14.36, 10.69, 22.48], [-13.26, 0.63, 22.99], [-12.18, 6.61, 23.01], [-15.46, 8.44, 23.48], [-3.3, 2.5, 23.5], [-12.15, 10.26, 23.96], [-13.26, 4.32, 24.0], [-4.4, 0.25, 24.48], [-1.07, 2.07, 24.99], [-13.26, 8.05, 25.01], [-4.44, 3.88, 25.52], [-14.34, 5.79, 26.01], [-5.51, 1.61, 26.44], [-4.43, 7.62, 26.58], [-14.4, 9.46, 27.1], [-5.54, 5.32, 27.46], [-4.36, 11.27, 27.66], [-15.51, 7.17, 28.0], [-3.28, 1.24, 28.13], [-13.26, 3.01, 28.4], [-12.18, 9.09, 28.56], [-15.43, 10.83, 29.13], [-3.28, 4.84, 28.97], [-13.34, 6.86, 29.48], [-1.05, 0.8, 29.53], [-3.31, 8.49, 30.21], [-4.49, 2.69, 30.02], [-13.23, 10.58, 30.73], [-5.54, 0.37, 31.04], [-4.63, 6.22, 30.7], [-6.16, 4.15, 31.49], [-11.73, 8.72, 7.26], [-5.45, 6.74, 8.68], [-6.51, 0.54, 8.39], [-9.97, 2.43, 8.92], [-5.24, 10.23, 9.33], [-6.59, 4.42, 9.36], [-11.13, 0.4, 10.04], [-9.87, 6.23, 9.9], [-6.59, 8.08, 10.54], [-7.75, 2.01, 10.23], [-10.98, 3.92, 10.85], [-9.85, 9.91, 10.94], [-6.56, 11.68, 11.26], [-7.66, 5.76, 11.43], [-12.23, 1.73, 11.94], [-11.0, 7.62, 11.96], [-8.79, 3.55, 12.36], [-12.1, 5.36, 12.9], [-11.05, 11.36, 12.9], [-8.83, 7.18, 13.42], [-5.45, 9.09, 13.91], [-9.91, 4.92, 14.41], [-8.81, 10.91, 14.43], [-7.71, 0.8, 14.95], [-9.91, 8.65, 15.43], [-11.03, 2.71, 15.47], [-6.59, 10.47, 15.92], [-7.71, 4.53, 15.95], [-10.99, 6.36, 16.41], [-12.14, 0.42, 16.43], [-8.82, 2.28, 16.94], [-7.74, 8.26, 16.96], [-11.01, 10.09, 17.43], [-12.14, 4.15, 17.45], [-7.7, 11.91, 17.91], [-8.82, 5.97, 17.95], [-6.6, 1.9, 18.43], [-9.92, 3.72, 18.94], [-8.82, 9.7, 18.96], [-6.64, 5.53, 19.47], [-9.89, 7.44, 19.96], [-7.72, 3.27, 20.46], [-6.62, 9.26, 20.48], [-9.93, 11.07, 21.0], [-7.72, 7.0, 21.48], [-8.83, 1.06, 21.52], [-11.04, 8.82, 21.97], [-12.16, 2.88, 22.0], [-8.8, 4.71, 22.46], [-7.72, 10.69, 22.48], [-6.62, 0.63, 22.99], [-5.54, 6.61, 23.01], [-8.82, 8.44, 23.48], [-9.94, 2.5, 23.5], [-5.5, 10.26, 23.96], [-6.62, 4.32, 24.0], [-11.05, 0.25, 24.48], [-7.72, 2.07, 24.99], [-6.62, 8.05, 25.01], [-11.09, 3.88, 25.52], [-7.7, 5.79, 26.01], [-12.16, 1.61, 26.45], [-11.08, 7.66, 26.55], [-7.69, 9.48, 27.07], [-12.17, 5.36, 27.46], [-10.99, 11.28, 27.53], [-8.88, 7.24, 27.95], [-9.98, 1.2, 28.17], [-6.63, 2.99, 28.43], [-5.53, 9.03, 28.59], [-8.77, 10.9, 29.05], [-9.94, 4.94, 28.98], [-6.78, 6.82, 29.48], [-7.67, 0.75, 29.42], [-9.94, 8.68, 30.1], [-11.12, 2.8, 29.99], [-6.58, 10.51, 30.7], [-12.09, 0.54, 31.08], [-11.17, 6.41, 30.75], [-12.88, 4.14, 31.47], [-11.68, 0.14, 43.14], [-1.09, 1.46, 43.13], [-4.78, 11.4, 41.09], [-12.42, 2.13, 41.15], [-11.68, 0.14, 39.1], [-1.1, 1.46, 39.1], [-4.82, 11.4, 37.08], [-12.42, 2.11, 37.08], [-11.69, 0.11, 35.09], [-1.17, 1.47, 35.05], [-4.84, 11.41, 32.99], [-12.43, 2.17, 33.35], [-7.74, 1.47, 43.14], [-10.44, 2.79, 43.13], [-9.71, 0.8, 41.09], [-8.48, 3.45, 41.15], [-7.74, 1.47, 39.1], [-10.45, 2.78, 39.1], [-9.7, 0.79, 37.13], [-8.46, 3.44, 37.13], [-7.81, 1.48, 35.05], [-10.4, 2.71, 35.13], [-9.78, 0.7, 32.94], [-8.61, 3.33, 33.03], [-3.8, 2.79, 43.14], [-6.5, 4.11, 43.13], [-5.77, 2.12, 41.09], [-4.54, 4.77, 41.15], [-3.8, 2.79, 39.1], [-6.51, 4.11, 39.1], [-5.76, 2.12, 37.08], [-4.54, 4.78, 37.08], [-3.78, 2.8, 35.07], [-6.53, 4.13, 35.1], [-5.79, 2.1, 33.17], [-4.45, 4.84, 33.28], [-13.15, 4.12, 43.14], [-2.56, 5.43, 43.13], [-1.83, 3.45, 41.09], [-13.89, 6.1, 41.15], [-13.15, 4.12, 39.1], [-2.57, 5.43, 39.1], [-1.84, 3.44, 37.13], [-13.88, 6.12, 37.14], [-13.2, 4.19, 35.16], [-2.49, 5.47, 35.14], [-1.8, 3.55, 33.04], [-13.8, 6.19, 33.19], [-9.21, 5.44, 43.14], [-11.92, 6.76, 43.13], [-11.18, 4.77, 41.09], [-9.95, 7.42, 41.15], [-9.21, 5.44, 39.1], [-11.92, 6.76, 39.1], [-11.16, 4.76, 37.12], [-9.93, 7.44, 37.09], [-9.14, 5.43, 35.14], [-11.93, 6.81, 35.14], [-11.11, 4.74, 33.34], [-10.0, 7.36, 33.25], [-5.27, 6.77, 43.14], [-7.98, 8.08, 43.13], [-7.24, 6.1, 41.09], [-6.01, 8.75, 41.15], [-5.27, 6.76, 39.1], [-7.98, 8.08, 39.1], [-7.24, 6.11, 37.13], [-6.03, 8.76, 37.07], [-5.31, 6.76, 35.08], [-7.98, 8.11, 35.01], [-7.32, 6.07, 33.03], [-5.97, 8.62, 33.07], [-14.63, 8.09, 43.14], [-4.04, 9.41, 43.13], [-3.31, 7.42, 41.09], [-15.36, 10.07, 41.15], [-14.62, 8.09, 39.1], [-4.04, 9.41, 39.1], [-3.32, 7.43, 37.11], [-15.37, 10.08, 37.05], [-14.57, 8.11, 35.13], [-4.13, 9.41, 35.06], [-3.21, 7.46, 33.11], [-15.4, 10.05, 33.35], [-10.69, 9.42, 43.14], [-13.39, 10.73, 43.13], [-12.66, 8.75, 41.09], [-11.42, 11.4, 41.15], [-10.69, 9.41, 39.1], [-13.39, 10.73, 39.1], [-12.63, 8.77, 37.13], [-11.41, 11.4, 37.04], [-10.64, 9.38, 35.02], [-13.42, 10.74, 35.09], [-12.69, 8.83, 32.98], [-11.43, 11.4, 33.3], [-6.75, 10.74, 43.14], [-5.03, 0.14, 43.13], [-8.72, 10.07, 41.09], [-3.06, 0.8, 41.15], [-6.75, 10.74, 39.1], [-5.03, 0.14, 39.1], [-8.71, 10.07, 37.08], [-3.07, 0.79, 37.08], [-6.8, 10.73, 34.96], [-4.96, 0.1, 35.03], [-8.73, 10.07, 32.77], [-3.03, 0.96, 33.06]], "relaxed_positions_A": [[-5.08, 8.72, 7.26], [-12.09, 6.74, 8.68], [-13.16, 0.54, 8.39], [-3.32, 2.43, 8.92], [-11.88, 10.23, 9.33], [-13.23, 4.42, 9.36], [-4.48, 0.4, 10.04], [-3.23, 6.23, 9.9], [-13.23, 8.08, 10.54], [-1.1, 2.01, 10.23], [-4.33, 3.92, 10.85], [-16.5, 9.91, 10.94], [-13.2, 11.68, 11.26], [-14.31, 5.76, 11.43], [-5.59, 1.73, 11.94], [-4.35, 7.62, 11.96], [-2.15, 3.55, 12.36], [-5.45, 5.36, 12.9], [-4.4, 11.36, 12.9], [-15.48, 7.18, 13.42], [-12.09, 9.09, 13.91], [-3.27, 4.92, 14.41], [-15.46, 10.91, 14.43], [-1.06, 0.8, 14.95], [-3.27, 8.65, 15.43], [-4.38, 2.71, 15.47], [-13.24, 10.47, 15.92], [-14.36, 4.53, 15.95], [-4.35, 6.36, 16.41], [-5.49, 0.42, 16.43], [-2.17, 2.28, 16.94], [-14.38, 8.26, 16.96], [-4.37, 10.09, 17.43], [-5.49, 4.15, 17.45], [-14.35, 11.91, 17.91], [-15.46, 5.97, 17.95], [-13.25, 1.9, 18.43], [-3.27, 3.72, 18.94], [-15.46, 9.7, 18.96], [-13.28, 5.53, 19.47], [-3.25, 7.44, 19.96], [-14.36, 3.27, 20.46], [-13.26, 9.26, 20.48], [-16.57, 11.07, 21.0], [-14.36, 7.0, 21.48], [-2.19, 1.06, 21.52], [-4.39, 8.82, 21.97], [-5.52, 2.88, 22.0], [-2.15, 4.71, 22.46], [-14.36, 10.69, 22.48], [-13.26, 0.63, 22.99], [-12.18, 6.61, 23.01], [-15.46, 8.44, 23.48], [-3.3, 2.5, 23.5], [-12.15, 10.26, 23.96], [-13.26, 4.32, 24.0], [-4.4, 0.25, 24.48], [-1.07, 2.07, 24.99], [-13.26, 8.05, 25.01], [-4.44, 3.88, 25.52], [-14.34, 5.79, 26.01], [-5.5, 1.6, 26.46], [-4.43, 7.61, 26.57], [-14.4, 9.44, 27.09], [-5.54, 5.32, 27.45], [-4.35, 11.28, 27.67], [-15.51, 7.15, 28.0], [-3.28, 1.24, 28.13], [-13.26, 3.01, 28.4], [-12.17, 9.1, 28.55], [-15.41, 10.82, 29.11], [-3.29, 4.84, 28.97], [-13.34, 6.84, 29.47], [-1.05, 0.82, 29.54], [-3.3, 8.49, 30.2], [-4.48, 2.68, 30.0], [-13.22, 10.57, 30.73], [-5.56, 0.36, 31.05], [-4.61, 6.24, 30.69], [-6.14, 4.18, 31.47], [-11.73, 8.72, 7.26], [-5.45, 6.74, 8.68], [-6.51, 0.54, 8.39], [-9.97, 2.43, 8.92], [-5.24, 10.23, 9.33], [-6.59, 4.42, 9.36], [-11.13, 0.4, 10.04], [-9.87, 6.23, 9.9], [-6.59, 8.08, 10.54], [-7.75, 2.01, 10.23], [-10.98, 3.92, 10.85], [-9.85, 9.91, 10.94], [-6.56, 11.68, 11.26], [-7.66, 5.76, 11.43], [-12.23, 1.73, 11.94], [-11.0, 7.62, 11.96], [-8.79, 3.55, 12.36], [-12.1, 5.36, 12.9], [-11.05, 11.36, 12.9], [-8.83, 7.18, 13.42], [-5.45, 9.09, 13.91], [-9.91, 4.92, 14.41], [-8.81, 10.91, 14.43], [-7.71, 0.8, 14.95], [-9.91, 8.65, 15.43], [-11.03, 2.71, 15.47], [-6.59, 10.47, 15.92], [-7.71, 4.53, 15.95], [-10.99, 6.36, 16.41], [-12.14, 0.42, 16.43], [-8.82, 2.28, 16.94], [-7.74, 8.26, 16.96], [-11.01, 10.09, 17.43], [-12.14, 4.15, 17.45], [-7.7, 11.91, 17.91], [-8.82, 5.97, 17.95], [-6.6, 1.9, 18.43], [-9.92, 3.72, 18.94], [-8.82, 9.7, 18.96], [-6.64, 5.53, 19.47], [-9.89, 7.44, 19.96], [-7.72, 3.27, 20.46], [-6.62, 9.26, 20.48], [-9.93, 11.07, 21.0], [-7.72, 7.0, 21.48], [-8.83, 1.06, 21.52], [-11.04, 8.82, 21.97], [-12.16, 2.88, 22.0], [-8.8, 4.71, 22.46], [-7.72, 10.69, 22.48], [-6.62, 0.63, 22.99], [-5.54, 6.61, 23.01], [-8.82, 8.44, 23.48], [-9.94, 2.5, 23.5], [-5.5, 10.26, 23.96], [-6.62, 4.32, 24.0], [-11.05, 0.25, 24.48], [-7.72, 2.07, 24.99], [-6.62, 8.05, 25.01], [-11.09, 3.88, 25.52], [-7.7, 5.79, 26.01], [-12.16, 1.6, 26.46], [-11.09, 7.65, 26.54], [-7.69, 9.49, 27.05], [-12.18, 5.35, 27.45], [-11.0, 11.29, 27.56], [-8.88, 7.25, 27.93], [-9.97, 1.18, 28.14], [-6.64, 2.99, 28.44], [-5.51, 9.05, 28.57], [-8.77, 10.89, 29.04], [-9.94, 4.96, 29.0], [-6.76, 6.84, 29.46], [-7.7, 0.78, 29.45], [-9.92, 8.67, 30.08], [-11.09, 2.78, 29.95], [-6.58, 10.52, 30.69], [-12.07, 0.53, 31.07], [-11.18, 6.45, 30.74], [-12.85, 4.03, 31.48], [-11.68, 0.16, 43.2], [-1.09, 1.48, 43.19], [-4.78, 11.42, 41.15], [-12.42, 2.15, 41.21], [-11.68, 0.16, 39.16], [-1.1, 1.48, 39.16], [-4.81, 11.42, 37.1], [-12.42, 2.14, 37.11], [-11.68, 0.12, 35.1], [-1.15, 1.5, 35.06], [-4.81, 11.39, 32.98], [-12.43, 2.18, 33.36], [-7.74, 1.49, 43.2], [-10.44, 2.81, 43.19], [-9.71, 0.82, 41.15], [-8.48, 3.47, 41.21], [-7.74, 1.49, 39.16], [-10.45, 2.81, 39.16], [-9.71, 0.81, 37.13], [-8.47, 3.46, 37.17], [-7.81, 1.51, 35.06], [-10.39, 2.75, 35.13], [-9.78, 0.69, 32.93], [-8.64, 3.36, 33.01], [-3.8, 2.81, 43.2], [-6.5, 4.13, 43.19], [-5.77, 2.14, 41.15], [-4.54, 4.8, 41.21], [-3.8, 2.81, 39.16], [-6.51, 4.13, 39.16], [-5.76, 2.14, 37.1], [-4.54, 4.8, 37.13], [-3.76, 2.82, 35.09], [-6.54, 4.14, 35.12], [-5.78, 2.13, 33.15], [-4.43, 4.86, 33.27], [-13.15, 4.14, 43.2], [-2.57, 5.46, 43.19], [-1.83, 3.47, 41.15], [-13.89, 6.12, 41.21], [-13.15, 4.14, 39.16], [-2.57, 5.46, 39.16], [-1.84, 3.47, 37.15], [-13.88, 6.14, 37.18], [-13.19, 4.19, 35.2], [-2.5, 5.48, 35.16], [-1.79, 3.6, 33.06], [-13.83, 6.24, 33.2], [-9.21, 5.46, 43.2], [-11.92, 6.78, 43.19], [-11.18, 4.79, 41.15], [-9.95, 7.44, 41.21], [-9.21, 5.46, 39.16], [-11.92, 6.78, 39.16], [-11.17, 4.79, 37.15], [-9.94, 7.44, 37.13], [-9.17, 5.45, 35.17], [-11.93, 6.82, 35.18], [-11.15, 4.79, 33.36], [-9.99, 7.38, 33.26], [-5.28, 6.79, 43.2], [-7.98, 8.1, 43.19], [-7.24, 6.12, 41.15], [-6.01, 8.77, 41.21], [-5.27, 6.79, 39.16], [-7.98, 8.1, 39.16], [-7.24, 6.12, 37.15], [-6.02, 8.77, 37.12], [-5.31, 6.78, 35.12], [-7.96, 8.11, 35.02], [-7.29, 6.06, 33.05], [-5.99, 8.62, 33.11], [-14.63, 8.11, 43.2], [-4.04, 9.43, 43.19], [-3.31, 7.44, 41.15], [-15.36, 10.09, 41.21], [-14.62, 8.11, 39.16], [-4.04, 9.43, 39.16], [-3.33, 7.45, 37.14], [-15.38, 10.09, 37.12], [-14.59, 8.12, 35.16], [-4.12, 9.41, 35.08], [-3.23, 7.47, 33.13], [-15.41, 10.04, 33.33], [-10.69, 9.44, 43.2], [-13.39, 10.75, 43.19], [-12.66, 8.77, 41.15], [-11.42, 11.42, 41.21], [-10.69, 9.43, 39.16], [-13.39, 10.75, 39.16], [-12.63, 8.79, 37.15], [-11.41, 11.42, 37.08], [-10.63, 9.39, 35.05], [-13.44, 10.75, 35.11], [-12.7, 8.84, 33.04], [-11.4, 11.41, 33.34], [-6.75, 10.76, 43.2], [-5.03, 0.16, 43.19], [-8.72, 10.09, 41.15], [-3.06, 0.82, 41.21], [-6.75, 10.76, 39.16], [-5.03, 0.16, 39.16], [-8.7, 10.09, 37.1], [-3.06, 0.82, 37.12], [-6.77, 10.74, 34.98], [-4.94, 0.15, 35.04], [-8.7, 10.1, 32.78], [-2.99, 1.0, 33.06]], "largest_force_eV_per_A": 0.01}, "notes_on_the_results": {"warnings": ["The Fermi level has reached r²SCAN's own conduction band, whose carriers hold it back, so the barriers are less sure. The edges are read just behind the relaxed atoms."]}, "run_times": ["structure search with the learned potential PET-MAD and D3 (268 atoms): 391 s on 16 vCPUs (AMD EPYC).", "r²SCAN+rVV10 potentials and edges of a bulk crystal in our DFT code (20 atoms): 9 s on 16 vCPUs (AMD EPYC).", "HSE06 band edges of a bulk crystal in our DFT code (20 atoms): 35 s on 60 vCPUs (AMD EPYC).", "r²SCAN+rVV10 relaxation of a slab in our DFT code, 5 runs (108 to 268 atoms): 43 to 1,066 s each on 16 vCPUs (Intel Xeon).", "r²SCAN+rVV10 single point of a slab in our DFT code, 2 runs (268 atoms): 255 to 273 s each on 60 vCPUs (AMD EPYC, Intel Xeon).", "r²SCAN+rVV10 single point of a slab in our DFT code, 3 runs (108 to 160 atoms): 29 to 493 s each on 16 vCPUs (Intel Xeon)."]}